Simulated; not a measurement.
{"formula": "Ti3SnO7", "space_group": "P2_1/m", "property": "Bader charges", "method": {"name": "r²SCAN, with Bader's analysis of the density", "program": "our DFT code", "known_error": "In our tests on over 100 crystals, our DFT code's and VASP's mean charges of an element differed by 0.01 e in the median, and by about 0.3 e at most, in perchlorates, where our DFT code's match a calculation with all the electrons."}, "notes": ["Sites are numbered by element in the order of the structure's list, and are given only where an element's atoms differ by 0.05 e or more.", "A Bader charge is not an oxidation state: in a salt it's usually smaller, and in an alloy it also counts how the atoms share the space.", "Our own script averages the atoms' charges, and gives any maximum of the density on a bond between two like atoms of a non-metal or metalloid to those atoms.", "The values leave out spin–orbit coupling.", "The remaining notes are on the crystal's structure and ground state.", "The gap in r²SCAN is typically 20 to 30% too narrow, by our tests."], "values": {"mean_charges_e": {"Ti": 2.34, "Sn": 1.49, "O": -1.22}, "charges_of_unlike_sites_e": {"O1": -1.23, "O2": -1.2, "O3": -1.29, "O4": -1.11, "O5": -1.21, "O6": -1.27, "O7": -1.21}, "mean_basin_volumes_Å3": {"Ti": 7.0, "Sn": 19.6, "O": 13.1}}, "structure": {"cell": {"a": 6.561, "b": 3.779, "c": 10.748, "beta": 97.93}, "sites": [["Ti", "2e", 0.0489, 0.25, 0.3952], ["Ti", "2e", 0.1942, 0.25, 0.0649], ["Ti", "2e", 0.7498, 0.25, 0.156], ["Sn", "2e", 0.4994, 0.25, 0.6387], ["O", "2e", 0.0686, 0.25, 0.2169], ["O", "2e", 0.2397, 0.25, 0.8817], ["O", "2e", 0.3419, 0.25, 0.4505], ["O", "2e", 0.458, 0.25, 0.1235], ["O", "2e", 0.7481, 0.25, 0.3272], ["O", "2e", 0.8567, 0.25, 0.9806], ["O", "2e", 0.9689, 0.25, 0.5728]], "relaxed_in": "r²SCAN", "starting_structure": "a guess, made by putting other elements into another crystal's structure, and relaxing or resizing it with learned potentials"}, "ground_state": {"method": "r²SCAN", "program": "our DFT code", "energy_above_hull_meV_per_atom": 36, "magnetic_order": "none"}, "run_times": {"this_property": ["Our DFT code, r²SCAN single point with Bader charges (22 atoms, 150 k-points): 10 s on 16 vCPUs (AMD EPYC)."]}}